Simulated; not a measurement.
{"series": "Adsorption of TiCl4 on hydroxylated amorphous oxides, beyond DFT", "what_changes": "the oxide", "about": "These values are gathered from the members' own records, and the series may have further members that aren't given here. A pair of members is compared in the methods that have both. The methods disagree on it if two put it in opposite orders, each by more than any stated margin, and it's otherwise too close to tell if one is within that margin. Signs are counted likewise. A percentage is null where the mean size is within the margin. Agreement between methods doesn't show that they're right.", "quantities": [{"quantity": "adsorption energy, in eV", "methods_and_checks": ["Plane-wave PAW DFT, with one adsorbate in a periodic slab's cell. A learned potential proposed the poses, r²SCAN+rVV10 relaxed the best, and the other functionals took its lowest structure, which they relaxed again on metals and left as it was elsewhere, so another form may be lower in them. Each value is for the lowest structure found in which the adsorbate stays whole, counted from the clean slab and the free adsorbate, and is negative for binding. A member that reacted in every start, or in effect in its lowest structure, is missing. Reactions weren't searched for and no barrier was calculated, so a member with no remark on a lower product may be only metastable too. Members can also differ in their cell, as each one's coverage shows, and unlike surfaces in their slab's thickness and in how fully they're ended. The methods beyond DFT are single points on r²SCAN+rVV10's structures. The RPA takes the whole slab and PBEsol's orbitals, and rSE adds renormalised single excitations. A CCSD(T)-corrected value is RPA+rSE's on the slab, or failing that r²SCAN+rVV10's, plus CCSD(T)'s difference from it on a capped cluster."], "members": [{"member": "amorphous Al₂O₃ with 7.2 OH per nm²", "note": "0.9 per nm²; Ti bonded to the surface's O at 2.12 Å, reaching below the outermost atoms; counted from a metastable form of the clean slab; in r²SCAN+rVV10 its class is unchecked against measurements; in RPA+rSE its class is unchecked against measurements", "RPA+rSE": -1.8, "RPA": -1.2, "r²SCAN+rVV10": -1.6, "rev-vdW-DF2": -1.27, "RPBE-D3": -1.27, "HSE06-D3": -1.75, "ωB97M-V": -1.71}, {"member": "amorphous InGaZnO₄ with 6.9 OH per nm²", "note": "0.9 per nm²; Ti bonded to the surface's O at 1.69 Å, hydrogen-bonded, with 1 In–O, 1 Zn–O and 1 O–H bonds of the slab opened; counted from a metastable form of the clean slab; in r²SCAN+rVV10 its class is unchecked against measurements; in RPA+rSE its class is unchecked against measurements", "RPA+rSE": -2.16, "RPA": -2.03, "r²SCAN+rVV10": -2.35, "rev-vdW-DF2": -1.92, "RPBE-D3": -1.94, "HSE06-D3": -2.52, "ωB97M-V": -2.41}, {"member": "amorphous HfO₂ with 6.7 OH per nm²", "note": "0.8 per nm²; Ti bonded to the surface's O at 1.71 Å, hydrogen-bonded, with 1 O–H bond of the slab opened, reaching below the outermost atoms; in r²SCAN+rVV10 its class is unchecked against measurements; in RPA+rSE its class is unchecked against measurements", "RPA+rSE": -2.21, "RPA": -2.07, "r²SCAN+rVV10": -2.26, "rev-vdW-DF2": -1.87, "RPBE-D3": -1.85, "HSE06-D3": -2.45, "ωB97M-V": -2.45}], "agreement": {"margin": 0.05, "all methods": {"on_each_member's_sign": {"agree": 3, "disagree": 0}, "on_each_pair's_order": {"agree": 2, "disagree": 0, "too_close_to_tell": 1}}, "RPA against RPA+rSE": {"on_each_member's_sign": {"agree": 3, "disagree": 0}, "on_each_pair's_order": {"agree": 2, "disagree": 0, "too_close_to_tell": 1}, "mean_difference": 0.29, "mean_absolute_difference_as_percent_of_the_mean_size": 14.1, "mean_absolute_difference_in_changes_between_members_as_percent_of_their_mean_size": 114.6}, "r²SCAN+rVV10 against RPA+rSE": {"on_each_member's_sign": {"agree": 3, "disagree": 0}, "on_each_pair's_order": {"agree": 2, "disagree": 0, "too_close_to_tell": 1}, "mean_difference": -0.0133, "mean_absolute_difference_as_percent_of_the_mean_size": 7.1, "mean_absolute_difference_in_changes_between_members_as_percent_of_their_mean_size": 95.1}, "rev-vdW-DF2 against RPA+rSE": {"on_each_member's_sign": {"agree": 3, "disagree": 0}, "on_each_pair's_order": {"agree": 2, "disagree": 0, "too_close_to_tell": 1}, "mean_difference": 0.37, "mean_absolute_difference_as_percent_of_the_mean_size": 18.0, "mean_absolute_difference_in_changes_between_members_as_percent_of_their_mean_size": 70.7}, "RPBE-D3 against RPA+rSE": {"on_each_member's_sign": {"agree": 3, "disagree": 0}, "on_each_pair's_order": {"agree": 2, "disagree": 0, "too_close_to_tell": 1}, "mean_difference": 0.37, "mean_absolute_difference_as_percent_of_the_mean_size": 18.0, "mean_absolute_difference_in_changes_between_members_as_percent_of_their_mean_size": 75.6}, "HSE06-D3 against RPA+rSE": {"on_each_member's_sign": {"agree": 3, "disagree": 0}, "on_each_pair's_order": {"agree": 2, "disagree": 0, "too_close_to_tell": 1}, "mean_difference": -0.183, "mean_absolute_difference_as_percent_of_the_mean_size": 10.5, "mean_absolute_difference_in_changes_between_members_as_percent_of_their_mean_size": 100.0}, "ωB97M-V against RPA+rSE": {"on_each_member's_sign": {"agree": 3, "disagree": 0}, "on_each_pair's_order": {"agree": 2, "disagree": 0, "too_close_to_tell": 1}, "mean_difference": -0.133, "mean_absolute_difference_as_percent_of_the_mean_size": 9.4, "mean_absolute_difference_in_changes_between_members_as_percent_of_their_mean_size": 82.9}}}]}